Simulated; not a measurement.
{"series": "Paramagnetic pairs with Zn on a site of Ga in zinc-blende GaAs, at the charge 0", "what_changes": "its partner (a small v is a vacancy)", "about": "These values are gathered from the members' own records, and the series may have further members that aren't given here. A pair of members is compared in the methods that have both. The methods disagree on it if two put it in opposite orders, each by more than any stated margin, and it's otherwise too close to tell if one is within that margin. Signs are counted likewise. A percentage is null where the mean size is within the margin. Agreement between methods doesn't show that they're right.", "quantities": [{"quantity": "the principal hyperfine coupling of ⁷⁵As, for the shell and along the axis where it's largest in HSE06, in MHz", "methods_and_checks": ["These are calculated by DFT in VASP, in HSE06, a dielectric-dependent PBE0, r²SCAN and PBEsol, all at HSE06's static structure, with no spin–orbit coupling. Even in the hybrids, a small isotropic part can be off by tens of per cent or more for that reason, as each record's tests on radicals show. Each cell has one k-point. For the same spin density a coupling goes as 1/S. Against measured couplings, HSE06's median error in size was 7% for nuclei other than transition-metal guests' own, which passed our check, and 39% for those, which missed it: d³ and d⁵ ions were too small, and the d⁷ and d⁸ ions of Co, Ni and Cu too large."], "members": [{"member": "As_Ga, S = 1/2", "HSE06": 2827.0, "DD-PBE0": 2545.0, "r²SCAN": 2696.0, "PBEsol": 2293.0}, {"member": "Ga_As, S = 1/2", "note": "its spin is spread widely. In PBEsol this coupling differs between the one k-point and a mesh by 17% of the larger.", "HSE06": 78.6, "DD-PBE0": 69.2, "r²SCAN": 84.2, "PBEsol": 65.9}], "agreement": {"margin": 1.0, "all methods": {"on_each_member's_sign": {"agree": 2, "disagree": 0}, "on_each_pair's_order": {"agree": 1, "disagree": 0}}, "DD-PBE0 against HSE06": {"on_each_member's_sign": {"agree": 2, "disagree": 0}, "on_each_pair's_order": {"agree": 1, "disagree": 0}, "mean_difference": -146.0, "mean_absolute_difference_as_percent_of_the_mean_size": 10.0, "mean_absolute_difference_in_changes_between_members_as_percent_of_their_mean_size": 9.9}, "r²SCAN against HSE06": {"on_each_member's_sign": {"agree": 2, "disagree": 0}, "on_each_pair's_order": {"agree": 1, "disagree": 0}, "mean_difference": -62.7, "mean_absolute_difference_as_percent_of_the_mean_size": 4.7, "mean_absolute_difference_in_changes_between_members_as_percent_of_their_mean_size": 5.0}, "PBEsol against HSE06": {"on_each_member's_sign": {"agree": 2, "disagree": 0}, "on_each_pair's_order": {"agree": 1, "disagree": 0}, "mean_difference": -273.0, "mean_absolute_difference_as_percent_of_the_mean_size": 18.8, "mean_absolute_difference_in_changes_between_members_as_percent_of_their_mean_size": 19.0}}}, {"quantity": "the principal hyperfine coupling of ⁶⁹Ga, for the shell and along the axis where it's largest in HSE06, in MHz", "methods_and_checks": ["These are calculated by DFT in VASP, in HSE06, a dielectric-dependent PBE0, r²SCAN and PBEsol, all at HSE06's static structure, with no spin–orbit coupling. Even in the hybrids, a small isotropic part can be off by tens of per cent or more for that reason, as each record's tests on radicals show. Each cell has one k-point. For the same spin density a coupling goes as 1/S. Against measured couplings, HSE06's median error in size was 7% for nuclei other than transition-metal guests' own, which passed our check, and 39% for those, which missed it: d³ and d⁵ ions were too small, and the d⁷ and d⁸ ions of Co, Ni and Cu too large."], "members": [{"member": "As_Ga, S = 1/2", "note": "In PBEsol this coupling differs between the one k-point and a mesh by 30% of the larger.", "HSE06": 41.8, "DD-PBE0": 46.7, "r²SCAN": 45.0, "PBEsol": 53.1}, {"member": "Ga_As, S = 1/2", "note": "its spin is spread widely. In PBEsol this coupling differs between the one k-point and a mesh by 14% of the larger.", "HSE06": 258.0, "DD-PBE0": 228.0, "r²SCAN": 224.0, "PBEsol": 212.0}], "agreement": {"margin": 1.0, "all methods": {"on_each_member's_sign": {"agree": 2, "disagree": 0}, "on_each_pair's_order": {"agree": 1, "disagree": 0}}, "DD-PBE0 against HSE06": {"on_each_member's_sign": {"agree": 2, "disagree": 0}, "on_each_pair's_order": {"agree": 1, "disagree": 0}, "mean_difference": -12.5, "mean_absolute_difference_as_percent_of_the_mean_size": 11.6, "mean_absolute_difference_in_changes_between_members_as_percent_of_their_mean_size": 16.1}, "r²SCAN against HSE06": {"on_each_member's_sign": {"agree": 2, "disagree": 0}, "on_each_pair's_order": {"agree": 1, "disagree": 0}, "mean_difference": -15.4, "mean_absolute_difference_as_percent_of_the_mean_size": 12.4, "mean_absolute_difference_in_changes_between_members_as_percent_of_their_mean_size": 17.2}, "PBEsol against HSE06": {"on_each_member's_sign": {"agree": 2, "disagree": 0}, "on_each_pair's_order": {"agree": 1, "disagree": 0}, "mean_difference": -17.3, "mean_absolute_difference_as_percent_of_the_mean_size": 19.1, "mean_absolute_difference_in_changes_between_members_as_percent_of_their_mean_size": 26.5}}}]}